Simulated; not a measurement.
{"formula": "FrOs2O6", "space_group": "Fd-3m", "property": "Bader charges", "method": {"name": "r²SCAN, with Bader's analysis of the density", "program": "our DFT code", "known_error": "In our tests on over 100 crystals, our DFT code's and VASP's mean charges of an element differed by 0.01 e in the median, and by about 0.3 e at most, in perchlorates, where our DFT code's match a calculation with all the electrons."}, "notes": ["A Bader charge is not an oxidation state: in a salt it's usually smaller, and in an alloy it also counts how the atoms share the space.", "Our own script averages the atoms' charges, and gives any maximum of the density on a bond between two like atoms of a non-metal or metalloid to those atoms.", "Electrons between the atoms, as in an electride, count as an atom's unless the density has a maximum there.", "The values leave out spin–orbit coupling.", "The remaining notes are on the crystal's structure and ground state.", "Rough estimates, from structures that learned potentials relaxed, put some other structures of this formula higher, and DFT didn't calculate them.", "Nearly all the compounds of Fr from which the hull is built are copies of like elements' compounds, so a missing competing phase is likelier than usual.", "Without a U, r²SCAN can turn an insulating oxide or halide with moments into a metal.", "The magnetic orders were compared without spin–orbit coupling, which is strong on Os, and can change which is lowest.", "r²SCAN can give a metal moments that are too large, or that the real one lacks, and can choose the wrong order."], "caution": "The crystal's structure or ground state is in some doubt; see the notes after the results.", "structure": {"origin_choice": 2, "cell": {"a": 10.179}, "sites": [["Fr", "8a", 0.125, 0.125, 0.125], ["Os", "16d", 0.5, 0.5, 0.5], ["O", "48f", 0.4363, 0.125, 0.125]], "relaxed_in": "r²SCAN", "starting_structure": "a guess, made by putting other elements into another crystal's structure, with its cell estimated from like compounds, by learned potentials and a fit to DFT's volumes"}, "values": {"mean_charges_e": {"Fr": 0.94, "Os": 2.51, "O": -0.99}, "mean_basin_volumes_Å3": {"Fr": 36.4, "Os": 10.2, "O": 12.5}}, "ground_state": {"method": "r²SCAN", "program": "our DFT code", "energy_above_hull_meV_per_atom": 0, "magnetic_order": "antiferromagnetic"}, "notes_on_the_results": {"notes": ["The remaining notes are on the crystal's structure and ground state.", "In its magnetic order, a distortion shifts atoms by up to 0.07 Å, which is averaged out in the structure that is given.", "Spin–orbit coupling takes the ground state's density of states at the Fermi level from 0.27 to 0.34 per eV per atom."]}, "run_times": {"this_property": ["Our DFT code, r²SCAN single point with Bader charges (36 atoms, 245 k-points, spin-polarised): 1.8 min on 16 vCPUs (Intel Xeon)."]}}